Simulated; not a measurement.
{"series": "Thermal ALD on Co(0001) with H2O2", "what_changes": "the metal's precursor", "about": "These values are gathered from the members' own records, and the series may have further members that aren't given here. A pair of members is compared in the methods that have both. The methods disagree on it if two put it in opposite orders, each by more than any stated margin, and it's otherwise too close to tell if one is within that margin. Signs are counted likewise. A percentage is null where the mean size is within the margin. Agreement between methods doesn't show that they're right.", "quantities": [{"quantity": "the lowest temperature at which the film grows, limited or not, in K", "methods_and_checks": ["Our own mean-field simulations of thermal ALD on one face of the film, every 25 °C from 50 to 650 °C, with rate constants from plane-wave DFT: rev-vdW-DF2's structures and vibrations, and each functional's single points. Doses are 10 Pa of the precursor for 2 s and 100 Pa of each co-reactant for 10 s. optB88-vdW is close kin to rev-vdW-DF2, and RPBE has no dispersion, which can give a molecule a false barrier to landing. The model has only the film's own surface and buries free carbon only where a quantity says so, so it can miss the decomposition that ends a real window. It assumes that by-products never return, so that an uphill cycle can run, that a dose of Si or B limits itself, and that just one layer of a compound film can react in a cycle, and mixes freely. It also assumes that H and a co-reactant's own species don't crowd the precursor's, though in DFT's layers they do. Many windows rest on that, so a note gives rev-vdW-DF2's value with shared crowding where it differs. Each cycle has its own list of steps, whose choice can change a carbon-bearing precursor's growth hundreds of times, and decide whether there is any. A full layer can jam, since a step's products need their whole size in it, which can give a false lack of growth. Growth can be very sensitive to those sizes: making one residue 7% smaller cut one cycle's a hundredfold, and giving fragments that differ only in H their own sizes, in place of one, moved some onsets by over 200 K, in several functionals alike. Growth counts as the film's where it's near its composition, the precursor doesn't go on depositing with its residues, and no one foreign solid stays favoured, with over one atom a nm² of its foreign elements on the face, through all the doses (in unlimited growth, the precursor's) of the last cycle, or of most of the last ones where they swing. One usually is after some dose, so a real film may be impure. Growth doesn't count as self-limited where a longer dose of the precursor, or of a co-reactant with Al or Zn, was found to raise the deposit steeply, to several layers. All four functionals put every checked deposition from a halide, a carbonyl or RuO4 too far uphill, by about half of its enthalpy's mean size, so a lack of growth, or etching, may be false even where they agree. This model missed our pass mark against published processes (70% of each outcome right, and temperatures within 50 K, better than guessing their median and 75% in order). So did an earlier version, whose cases guided its changes. It ran at its own doses, on flat faces, and is fitted to no case, but wasn't built blind to any. Growth counted, self-limited or not, at any temperature that the paper tried, unless one foreign solid stayed favoured. The figures are rev-vdW-DF2's. Its new cases are too few for a pass. Of 6 processes that grew the metal, it grew it in 3, but all of those are just old cases with one more dose. In 6 that grew an oxide or a nitride, it grew no metal, but nothing else either. For 7 precursors, its temperatures of decomposition were a mean 219 K from the published ones (42% of the absolute temperature; +162 K with its sign), or 120 K (23%; +40 K) if their carbon can become graphite, against 85 K for guessing their median. Many of the published ones are only upper bounds, and one is disputed. On the old cases, which are no test of the changes, it grew the metal in 19 of the 24 that did (RPBE in 4, and rev-vdW-DF2 in 2 if every adsorbate crowds every other), and wrongly in 3 of the 11 that didn't. It was off by 78 K (16%; +58 K) in 18 lowest reported temperatures of growth, against 47 K for guessing, and by 267 K (50%; +255 K) in 8 of decomposition, or 126 K (24%; +37 K) with graphite, against 86 K. Temperatures outside 50 to 650 °C count as those ends, and without graphite 9 of the 15 precursors didn't decompose below 650 °C. Most of the processes that grew the metal burn the ligands of Ru, Rh or Ir, and none confirms the model's growth from a chloride, or of a silicide or an aluminide. The model also missed our pass mark on published processes for Co, Cu, Ni, Pt, W and four nitrides, with no silicide or aluminide among them. They were listed beforehand, but the model was then changed after runs on closely related cycles, and a few weren't calculated. In rev-vdW-DF2 it grew the metal in 13 of 15 that did (7 if every adsorbate crowds every other, and 4 in RPBE), though two of those were only a Cu precursor's own decomposition. The count stayed at 13 until more of nitrogen's steps were added, which made it 14, but that came after these results had been seen, so the gain is no test. It grew the metal in just 2 of 12 more that had been set aside as poorer tests. It grew a conducting nitride in 2 of 10 that did, and only from 450 °C. Of 28 that gave an oxide, another nitride or nothing, it wrongly grew the conductor in 11 (4 with that crowding), and nothing in 14. With O₂ or O₃ as the only co-reactant, all 12 processes of Co, Cu, Ni and W really gave oxides, but it gave the metal in 7. It was off by a mean 122 K (23% of the absolute temperature; +89 K with its sign) in 11 lowest reported temperatures of growth, most of all on the nitrides, against 79 K for guessing their median. In 11 temperatures of decomposition, many only bounds and none on Cu or Ni, it was off by 264 K (51%; +264 K), or 135 K (26%; +84 K) with graphite, against 66 K. Those figures count as 650 °C the 2 that didn't grow below that, and the 7 that didn't decompose (1 with graphite)."], "members": [{"member": "Co(CH2CHCH2)(CO)3", "note": "None up to 923 K in r²SCAN+rVV10. With shared crowding, 598 K. How much of it would form wasn't calculated. At 325 °C rev-vdW-DF2 favours solid C after Co(CH2CHCH2)(CO)3, by 1.07 eV an atom; and Co3O4 after H2O2, by 0.18 eV an atom. The model keeps such atoms on top, for another dose to remove, so a real film may be less pure, or that solid. With no Hubbard U, rev-vdW-DF2 forms CoO from its elements with a static energy of -1.58 eV, 32% less in size than r²SCAN+rVV10's -2.33, so it may miss an oxide. The precursor's carbon has no sink in the model's main runs, so any that stays shuts the face, and limits the growth by assumption. A lack of deposition by the precursor alone, or a window's upper end, is therefore no sign that it's stable. In the other limit, if its carbon can also become graphite with no barrier, which may be too easy, the precursor alone first goes on depositing at 100 °C in rev-vdW-DF2. Only bare C atoms and chains become graphite, so any other fragments can jam the face, and delay that by over 100 K. At 175 °C in rev-vdW-DF2 the cycles don't settle, but swing, and their mean is given. Such swings need the model's uniform layer, and may not be real. Near or below the simulated amounts of C*, DFT's layers rebuild the face or react, so their saturation is unsure, and a real face may go on reacting.", "rev-vdW-DF2": 523.0, "optB88-vdW": 523.0, "RPBE": 573.0}, {"member": "Co(CO)3(NO)", "note": "None up to 923 K in optB88-vdW. In optB88-vdW it may lie at a temperature above 673 K whose equations couldn't be integrated. With shared crowding, 923 K. How much of it would form wasn't calculated. With no Hubbard U, rev-vdW-DF2 forms CoO from its elements with a static energy of -1.58 eV, 32% less in size than r²SCAN+rVV10's -2.33, so it may miss an oxide. At 150 °C in r²SCAN+rVV10; 325 to 350 °C in RPBE the deposit rises in step with the precursor's dose, though the precursor alone deposits almost nothing. That run has only the shared steps, and may crowd the precursor's own O, N or Si differently, so either result may be false. The precursor's carbon has no sink in the model's main runs, so any that stays shuts the face, and limits the growth by assumption. A lack of deposition by the precursor alone, or a window's upper end, is therefore no sign that it's stable. In the other limit, if its carbon can also become graphite with no barrier, which may be too easy, the precursor alone first goes on depositing at 225 °C in rev-vdW-DF2. Only bare C atoms and chains become graphite, so any other fragments can jam the face, and delay that by over 100 K.", "rev-vdW-DF2": 898.0, "RPBE": 448.0}, {"member": "Co(EtCp)2", "note": "None up to 923 K in RPBE. With shared crowding, none. The cycles already deposit from 548 K in r²SCAN+rVV10 (solid C) and 498 K in optB88-vdW (solid C), and only the favouring of that solid keeps this from counting. How much of it would form wasn't calculated. At 325 °C rev-vdW-DF2 favours solid C after Co(EtCp)2, by 0.71 eV an atom; and Co3O4 after H2O2, by 0.18 eV an atom. The model keeps such atoms on top, for another dose to remove, so a real film may be less pure, or that solid. With no Hubbard U, rev-vdW-DF2 forms CoO from its elements with a static energy of -1.58 eV, 32% less in size than r²SCAN+rVV10's -2.33, so it may miss an oxide. The precursor's carbon has no sink in the model's main runs, so any that stays shuts the face, and limits the growth by assumption. A lack of deposition by the precursor alone, or a window's upper end, is therefore no sign that it's stable. In the other limit, if its carbon can also become graphite with no barrier, which may be too easy, the precursor alone first goes on depositing at 200 °C in rev-vdW-DF2. Only bare C atoms and chains become graphite, so any other fragments can jam the face, and delay that by over 100 K. At 250 °C in rev-vdW-DF2 the cycles don't settle, but swing, and their mean is given. Such swings need the model's uniform layer, and may not be real. Near or below the simulated amounts of C*, DFT's layers rebuild the face or react, so their saturation is unsure, and a real face may go on reacting.", "rev-vdW-DF2": 523.0, "r²SCAN+rVV10": 623.0, "optB88-vdW": 573.0}, {"member": "Co(Me-amd)2", "note": "None up to 923 K in RPBE. With shared crowding, none. The cycles already deposit from 498 K in rev-vdW-DF2 (solid C), 548 K in r²SCAN+rVV10 (solid C) and 523 K in optB88-vdW (solid C), and only the favouring of that solid keeps this from counting. How much of it would form wasn't calculated. At 375 °C rev-vdW-DF2 favours solid C after Co(Me-amd)2, by 0.80 eV an atom; and Co3O4 after H2O2, by 0.21 eV an atom. The model keeps such atoms on top, for another dose to remove, so a real film may be less pure, or that solid. With no Hubbard U, rev-vdW-DF2 forms CoO from its elements with a static energy of -1.58 eV, 32% less in size than r²SCAN+rVV10's -2.33, so it may miss an oxide. The precursor's carbon has no sink in the model's main runs, so any that stays shuts the face, and limits the growth by assumption. A lack of deposition by the precursor alone, or a window's upper end, is therefore no sign that it's stable. In the other limit, if its carbon can also become graphite with no barrier, which may be too easy, the precursor alone first goes on depositing at 250 °C in rev-vdW-DF2. Only bare C atoms and chains become graphite, so any other fragments can jam the face, and delay that by over 100 K. Each functional takes free Co(Me-amd)2 at its own lowest spin, with 1 unpaired electron in rev-vdW-DF2, but 3 in r²SCAN+rVV10. On the face they all began from rev-vdW-DF2's spin, so one that favours another may bind it too weakly, by up to several tenths of an eV. Near or below the simulated amounts of C*, DFT's layers rebuild the face or react, so their saturation is unsure, and a real face may go on reacting.", "rev-vdW-DF2": 598.0, "r²SCAN+rVV10": 623.0, "optB88-vdW": 598.0}, {"member": "Co(acac)2", "note": "None up to 923 K in RPBE. With shared crowding, none. How much of it would form wasn't calculated. At 325 °C rev-vdW-DF2 favours solid C after Co(acac)2, by 0.84 eV an atom; and Co3O4 after H2O2, by 0.18 eV an atom. The model keeps such atoms on top, for another dose to remove, so a real film may be less pure, or that solid. With no Hubbard U, rev-vdW-DF2 forms CoO from its elements with a static energy of -1.58 eV, 32% less in size than r²SCAN+rVV10's -2.33, so it may miss an oxide. The precursor's carbon has no sink in the model's main runs, so any that stays shuts the face, and limits the growth by assumption. A lack of deposition by the precursor alone, or a window's upper end, is therefore no sign that it's stable. In the other limit, if its carbon can also become graphite with no barrier, which may be too easy, the precursor alone first goes on depositing at 150 °C in rev-vdW-DF2. Only bare C atoms and chains become graphite, so any other fragments can jam the face, and delay that by over 100 K. Each functional takes free Co(acac)2 at its own lowest spin, with 1 unpaired electron in rev-vdW-DF2, but 3 in r²SCAN+rVV10. On the face they all began from rev-vdW-DF2's spin, so one that favours another may bind it too weakly, by up to several tenths of an eV. Near or below the simulated amounts of C*, DFT's layers rebuild the face or react, so their saturation is unsure, and a real face may go on reacting.", "rev-vdW-DF2": 523.0, "r²SCAN+rVV10": 548.0, "optB88-vdW": 523.0}, {"member": "Co(acac)3", "note": "None up to 923 K in RPBE. With shared crowding, none. How much of it would form wasn't calculated. At 325 °C rev-vdW-DF2 favours solid C after Co(acac)3, by 0.75 eV an atom; and Co3O4 after H2O2, by 0.18 eV an atom. The model keeps such atoms on top, for another dose to remove, so a real film may be less pure, or that solid. With no Hubbard U, rev-vdW-DF2 forms CoO from its elements with a static energy of -1.58 eV, 32% less in size than r²SCAN+rVV10's -2.33, so it may miss an oxide. As the precursor lands, a ligand already lets go of much of its hold on the metal, so its binding includes that, and its first barriers aren't those of the whole molecule. Whether a search finds such a form is partly chance, and can make similar precursors' binding differ by over 2 eV. The precursor's carbon has no sink in the model's main runs, so any that stays shuts the face, and limits the growth by assumption. A lack of deposition by the precursor alone, or a window's upper end, is therefore no sign that it's stable. In the other limit, if its carbon can also become graphite with no barrier, which may be too easy, the precursor alone first goes on depositing at 175 °C in rev-vdW-DF2. Only bare C atoms and chains become graphite, so any other fragments can jam the face, and delay that by over 100 K. Near or below the simulated amounts of C*, DFT's layers rebuild the face or react, so their saturation is unsure, and a real face may go on reacting.", "rev-vdW-DF2": 523.0, "r²SCAN+rVV10": 548.0, "optB88-vdW": 523.0}, {"member": "Co(iPr-amd)2", "note": "None up to 923 K in RPBE. With shared crowding, none. The cycles already deposit from 498 K in r²SCAN+rVV10 (solid C), and only the favouring of that solid keeps this from counting. How much of it would form wasn't calculated. At 375 °C rev-vdW-DF2 favours solid C after Co(iPr-amd)2, by 0.70 eV an atom; and Co3O4 after H2O2, by 0.20 eV an atom. The model keeps such atoms on top, for another dose to remove, so a real film may be less pure, or that solid. With no Hubbard U, rev-vdW-DF2 forms CoO from its elements with a static energy of -1.58 eV, 32% less in size than r²SCAN+rVV10's -2.33, so it may miss an oxide. As the precursor lands, a ligand already lets go of much of its hold on the metal, so its binding includes that, and its first barriers aren't those of the whole molecule. Whether a search finds such a form is partly chance, and can make similar precursors' binding differ by over 2 eV. The precursor's carbon has no sink in the model's main runs, so any that stays shuts the face, and limits the growth by assumption. A lack of deposition by the precursor alone, or a window's upper end, is therefore no sign that it's stable. In the other limit, if its carbon can also become graphite with no barrier, which may be too easy, the precursor alone first goes on depositing at 375 °C in rev-vdW-DF2. Only bare C atoms and chains become graphite, so any other fragments can jam the face, and delay that by over 100 K. Each functional takes free Co(iPr-amd)2 at its own lowest spin, with 1 unpaired electron in rev-vdW-DF2, but 3 in r²SCAN+rVV10 and 3 in RPBE. On the face they all began from rev-vdW-DF2's spin, so one that favours another may bind it too weakly, by up to several tenths of an eV. At 325 °C in rev-vdW-DF2 the cycles don't settle, but swing, and their mean is given. Such swings need the model's uniform layer, and may not be real. Near or below the simulated amounts of C*, DFT's layers rebuild the face or react, so their saturation is unsure, and a real face may go on reacting.", "rev-vdW-DF2": 623.0, "r²SCAN+rVV10": 598.0, "optB88-vdW": 623.0}, {"member": "Co(tmeda)Cl2", "note": "None up to 923 K in rev-vdW-DF2, r²SCAN+rVV10, optB88-vdW and RPBE. With no Hubbard U, rev-vdW-DF2 forms CoO from its elements with a static energy of -1.58 eV, 32% less in size than r²SCAN+rVV10's -2.33, so it may miss an oxide. The precursor's carbon has no sink in the model's main runs, so any that stays shuts the face, and limits the growth by assumption. A lack of deposition by the precursor alone, or a window's upper end, is therefore no sign that it's stable. In the other limit, if its carbon can also become graphite with no barrier, which may be too easy, the precursor alone still stops up to 650 °C in rev-vdW-DF2. Other residues, or fragments that don't reach bare C, can still shut the face, so that is no sign of stability either."}, {"member": "Co2(CO)8", "note": "Perhaps lower in r²SCAN+rVV10, optB88-vdW and RPBE. With shared crowding, 323 K. The cycles already deposit from 323 K in rev-vdW-DF2 (solid C), and only the favouring of that solid keeps this from counting. How much of it would form wasn't calculated. With no Hubbard U, rev-vdW-DF2 forms CoO from its elements with a static energy of -1.58 eV, 32% less in size than r²SCAN+rVV10's -2.33, so it may miss an oxide. The precursor's carbon has no sink in the model's main runs, so any that stays shuts the face, and limits the growth by assumption. A lack of deposition by the precursor alone, or a window's upper end, is therefore no sign that it's stable. In the other limit, if its carbon can also become graphite with no barrier, which may be too easy, the precursor alone first goes on depositing at 50 °C in rev-vdW-DF2. Only bare C atoms and chains become graphite, so any other fragments can jam the face, and delay that by over 100 K.", "rev-vdW-DF2": 348.0, "r²SCAN+rVV10": 323.0, "optB88-vdW": 323.0, "RPBE": 323.0}, {"member": "CoCp(CO)2", "note": "With shared crowding, 923 K. The cycles already deposit from 523 K in rev-vdW-DF2 (solid C), 548 K in r²SCAN+rVV10 (solid C), 523 K in optB88-vdW (solid C) and 548 K in RPBE (solid C), and only the favouring of that solid keeps this from counting. How much of it would form wasn't calculated. At 350 °C rev-vdW-DF2 favours solid C after CoCp(CO)2, by 0.97 eV an atom; and Co3O4 after H2O2, by 0.19 eV an atom. The model keeps such atoms on top, for another dose to remove, so a real film may be less pure, or that solid. With no Hubbard U, rev-vdW-DF2 forms CoO from its elements with a static energy of -1.58 eV, 32% less in size than r²SCAN+rVV10's -2.33, so it may miss an oxide. The precursor's carbon has no sink in the model's main runs, so any that stays shuts the face, and limits the growth by assumption. A lack of deposition by the precursor alone, or a window's upper end, is therefore no sign that it's stable. In the other limit, if its carbon can also become graphite with no barrier, which may be too easy, the precursor alone first goes on depositing at 225 °C in rev-vdW-DF2. Only bare C atoms and chains become graphite, so any other fragments can jam the face, and delay that by over 100 K. At 275 °C in r²SCAN+rVV10; 275 °C in optB88-vdW the cycles don't settle, but swing, and their mean is given. Such swings need the model's uniform layer, and may not be real.", "rev-vdW-DF2": 548.0, "r²SCAN+rVV10": 598.0, "optB88-vdW": 548.0, "RPBE": 623.0}, {"member": "CoCp2", "note": "None up to 923 K in RPBE. With shared crowding, none. The cycles already deposit from 498 K in rev-vdW-DF2 (solid C), 548 K in r²SCAN+rVV10 (solid C) and 523 K in optB88-vdW (solid C), and only the favouring of that solid keeps this from counting. How much of it would form wasn't calculated. At 350 °C rev-vdW-DF2 favours solid C after CoCp2, by 0.90 eV an atom; and Co3O4 after H2O2, by 0.19 eV an atom. The model keeps such atoms on top, for another dose to remove, so a real film may be less pure, or that solid. With no Hubbard U, rev-vdW-DF2 forms CoO from its elements with a static energy of -1.58 eV, 32% less in size than r²SCAN+rVV10's -2.33, so it may miss an oxide. The precursor's carbon has no sink in the model's main runs, so any that stays shuts the face, and limits the growth by assumption. A lack of deposition by the precursor alone, or a window's upper end, is therefore no sign that it's stable. In the other limit, if its carbon can also become graphite with no barrier, which may be too easy, the precursor alone first goes on depositing at 200 °C in rev-vdW-DF2. Only bare C atoms and chains become graphite, so any other fragments can jam the face, and delay that by over 100 K.", "rev-vdW-DF2": 548.0, "r²SCAN+rVV10": 648.0, "optB88-vdW": 598.0}, {"member": "CoH(PF3)4", "note": "None up to 923 K in rev-vdW-DF2, r²SCAN+rVV10, optB88-vdW and RPBE. The cycles already deposit from 498 K in r²SCAN+rVV10 (solid Co3O4), and only the favouring of that solid keeps this from counting. How much of it would form wasn't calculated. With no Hubbard U, rev-vdW-DF2 forms CoO from its elements with a static energy of -1.58 eV, 32% less in size than r²SCAN+rVV10's -2.33, so it may miss an oxide."}]}, {"quantity": "the lowest temperature at which the precursor by itself goes on depositing its metal, or a carbide, nitride, oxide or phosphide of it, in K", "methods_and_checks": ["Our own mean-field simulations of thermal ALD on one face of the film, every 25 °C from 50 to 650 °C, with rate constants from plane-wave DFT: rev-vdW-DF2's structures and vibrations, and each functional's single points. Doses are 10 Pa of the precursor for 2 s and 100 Pa of each co-reactant for 10 s. optB88-vdW is close kin to rev-vdW-DF2, and RPBE has no dispersion, which can give a molecule a false barrier to landing. The model has only the film's own surface and buries free carbon only where a quantity says so, so it can miss the decomposition that ends a real window. It assumes that by-products never return, so that an uphill cycle can run, that a dose of Si or B limits itself, and that just one layer of a compound film can react in a cycle, and mixes freely. It also assumes that H and a co-reactant's own species don't crowd the precursor's, though in DFT's layers they do. Many windows rest on that, so a note gives rev-vdW-DF2's value with shared crowding where it differs. Each cycle has its own list of steps, whose choice can change a carbon-bearing precursor's growth hundreds of times, and decide whether there is any. A full layer can jam, since a step's products need their whole size in it, which can give a false lack of growth. Growth can be very sensitive to those sizes: making one residue 7% smaller cut one cycle's a hundredfold, and giving fragments that differ only in H their own sizes, in place of one, moved some onsets by over 200 K, in several functionals alike. Growth counts as the film's where it's near its composition, the precursor doesn't go on depositing with its residues, and no one foreign solid stays favoured, with over one atom a nm² of its foreign elements on the face, through all the doses (in unlimited growth, the precursor's) of the last cycle, or of most of the last ones where they swing. One usually is after some dose, so a real film may be impure. Growth doesn't count as self-limited where a longer dose of the precursor, or of a co-reactant with Al or Zn, was found to raise the deposit steeply, to several layers. All four functionals put every checked deposition from a halide, a carbonyl or RuO4 too far uphill, by about half of its enthalpy's mean size, so a lack of growth, or etching, may be false even where they agree. This model missed our pass mark against published processes (70% of each outcome right, and temperatures within 50 K, better than guessing their median and 75% in order). So did an earlier version, whose cases guided its changes. It ran at its own doses, on flat faces, and is fitted to no case, but wasn't built blind to any. Growth counted, self-limited or not, at any temperature that the paper tried, unless one foreign solid stayed favoured. The figures are rev-vdW-DF2's. Its new cases are too few for a pass. Of 6 processes that grew the metal, it grew it in 3, but all of those are just old cases with one more dose. In 6 that grew an oxide or a nitride, it grew no metal, but nothing else either. For 7 precursors, its temperatures of decomposition were a mean 219 K from the published ones (42% of the absolute temperature; +162 K with its sign), or 120 K (23%; +40 K) if their carbon can become graphite, against 85 K for guessing their median. Many of the published ones are only upper bounds, and one is disputed. On the old cases, which are no test of the changes, it grew the metal in 19 of the 24 that did (RPBE in 4, and rev-vdW-DF2 in 2 if every adsorbate crowds every other), and wrongly in 3 of the 11 that didn't. It was off by 78 K (16%; +58 K) in 18 lowest reported temperatures of growth, against 47 K for guessing, and by 267 K (50%; +255 K) in 8 of decomposition, or 126 K (24%; +37 K) with graphite, against 86 K. Temperatures outside 50 to 650 °C count as those ends, and without graphite 9 of the 15 precursors didn't decompose below 650 °C. Most of the processes that grew the metal burn the ligands of Ru, Rh or Ir, and none confirms the model's growth from a chloride, or of a silicide or an aluminide. The model also missed our pass mark on published processes for Co, Cu, Ni, Pt, W and four nitrides, with no silicide or aluminide among them. They were listed beforehand, but the model was then changed after runs on closely related cycles, and a few weren't calculated. In rev-vdW-DF2 it grew the metal in 13 of 15 that did (7 if every adsorbate crowds every other, and 4 in RPBE), though two of those were only a Cu precursor's own decomposition. The count stayed at 13 until more of nitrogen's steps were added, which made it 14, but that came after these results had been seen, so the gain is no test. It grew the metal in just 2 of 12 more that had been set aside as poorer tests. It grew a conducting nitride in 2 of 10 that did, and only from 450 °C. Of 28 that gave an oxide, another nitride or nothing, it wrongly grew the conductor in 11 (4 with that crowding), and nothing in 14. With O₂ or O₃ as the only co-reactant, all 12 processes of Co, Cu, Ni and W really gave oxides, but it gave the metal in 7. It was off by a mean 122 K (23% of the absolute temperature; +89 K with its sign) in 11 lowest reported temperatures of growth, most of all on the nitrides, against 79 K for guessing their median. In 11 temperatures of decomposition, many only bounds and none on Cu or Ni, it was off by 264 K (51%; +264 K), or 135 K (26%; +84 K) with graphite, against 66 K. Those figures count as 650 °C the 2 that didn't grow below that, and the 7 that didn't decompose (1 with graphite)."], "members": [{"member": "Co(CH2CHCH2)(CO)3", "note": "No temperature can be given in rev-vdW-DF2, optB88-vdW and RPBE. With shared crowding, 748 K. With no Hubbard U, rev-vdW-DF2 forms CoO from its elements with a static energy of -1.58 eV, 32% less in size than r²SCAN+rVV10's -2.33, so it may miss an oxide. The precursor's carbon has no sink in the model's main runs, so any that stays shuts the face, and limits the growth by assumption. A lack of deposition by the precursor alone, or a window's upper end, is therefore no sign that it's stable. In the other limit, if its carbon can also become graphite with no barrier, which may be too easy, the precursor alone first goes on depositing at 100 °C in rev-vdW-DF2. Only bare C atoms and chains become graphite, so any other fragments can jam the face, and delay that by over 100 K. Near or below the simulated amounts of C*, DFT's layers rebuild the face or react, so their saturation is unsure, and a real face may go on reacting."}, {"member": "Co(CO)3(NO)", "note": "No temperature can be given in RPBE. With no Hubbard U, rev-vdW-DF2 forms CoO from its elements with a static energy of -1.58 eV, 32% less in size than r²SCAN+rVV10's -2.33, so it may miss an oxide. At 150 °C in r²SCAN+rVV10; 325 to 350 °C in RPBE the deposit rises in step with the precursor's dose, though the precursor alone deposits almost nothing. That run has only the shared steps, and may crowd the precursor's own O, N or Si differently, so either result may be false. The precursor's carbon has no sink in the model's main runs, so any that stays shuts the face, and limits the growth by assumption. A lack of deposition by the precursor alone, or a window's upper end, is therefore no sign that it's stable. In the other limit, if its carbon can also become graphite with no barrier, which may be too easy, the precursor alone first goes on depositing at 225 °C in rev-vdW-DF2. Only bare C atoms and chains become graphite, so any other fragments can jam the face, and delay that by over 100 K.", "rev-vdW-DF2": 498.0, "r²SCAN+rVV10": 448.0, "optB88-vdW": 498.0}, {"member": "Co(EtCp)2", "note": "No temperature can be given in rev-vdW-DF2, r²SCAN+rVV10, optB88-vdW and RPBE. The precursor's carbon has no sink in the model's main runs, so any that stays shuts the face, and limits the growth by assumption. A lack of deposition by the precursor alone, or a window's upper end, is therefore no sign that it's stable. In the other limit, if its carbon can also become graphite with no barrier, which may be too easy, the precursor alone first goes on depositing at 200 °C in rev-vdW-DF2. Only bare C atoms and chains become graphite, so any other fragments can jam the face, and delay that by over 100 K. Near or below the simulated amounts of C*, DFT's layers rebuild the face or react, so their saturation is unsure, and a real face may go on reacting."}, {"member": "Co(Me-amd)2", "note": "No temperature can be given in rev-vdW-DF2, r²SCAN+rVV10, optB88-vdW and RPBE. The precursor's carbon has no sink in the model's main runs, so any that stays shuts the face, and limits the growth by assumption. A lack of deposition by the precursor alone, or a window's upper end, is therefore no sign that it's stable. In the other limit, if its carbon can also become graphite with no barrier, which may be too easy, the precursor alone first goes on depositing at 250 °C in rev-vdW-DF2. Only bare C atoms and chains become graphite, so any other fragments can jam the face, and delay that by over 100 K. Each functional takes free Co(Me-amd)2 at its own lowest spin, with 1 unpaired electron in rev-vdW-DF2, but 3 in r²SCAN+rVV10. On the face they all began from rev-vdW-DF2's spin, so one that favours another may bind it too weakly, by up to several tenths of an eV. Near or below the simulated amounts of C*, DFT's layers rebuild the face or react, so their saturation is unsure, and a real face may go on reacting."}, {"member": "Co(acac)2", "note": "No temperature can be given in rev-vdW-DF2, r²SCAN+rVV10, optB88-vdW and RPBE. With no Hubbard U, rev-vdW-DF2 forms CoO from its elements with a static energy of -1.58 eV, 32% less in size than r²SCAN+rVV10's -2.33, so it may miss an oxide. The precursor's carbon has no sink in the model's main runs, so any that stays shuts the face, and limits the growth by assumption. A lack of deposition by the precursor alone, or a window's upper end, is therefore no sign that it's stable. In the other limit, if its carbon can also become graphite with no barrier, which may be too easy, the precursor alone first goes on depositing at 150 °C in rev-vdW-DF2. Only bare C atoms and chains become graphite, so any other fragments can jam the face, and delay that by over 100 K. Each functional takes free Co(acac)2 at its own lowest spin, with 1 unpaired electron in rev-vdW-DF2, but 3 in r²SCAN+rVV10. On the face they all began from rev-vdW-DF2's spin, so one that favours another may bind it too weakly, by up to several tenths of an eV. Near or below the simulated amounts of C*, DFT's layers rebuild the face or react, so their saturation is unsure, and a real face may go on reacting."}, {"member": "Co(acac)3", "note": "No temperature can be given in rev-vdW-DF2, r²SCAN+rVV10, optB88-vdW and RPBE. With no Hubbard U, rev-vdW-DF2 forms CoO from its elements with a static energy of -1.58 eV, 32% less in size than r²SCAN+rVV10's -2.33, so it may miss an oxide. As the precursor lands, a ligand already lets go of much of its hold on the metal, so its binding includes that, and its first barriers aren't those of the whole molecule. Whether a search finds such a form is partly chance, and can make similar precursors' binding differ by over 2 eV. The precursor's carbon has no sink in the model's main runs, so any that stays shuts the face, and limits the growth by assumption. A lack of deposition by the precursor alone, or a window's upper end, is therefore no sign that it's stable. In the other limit, if its carbon can also become graphite with no barrier, which may be too easy, the precursor alone first goes on depositing at 175 °C in rev-vdW-DF2. Only bare C atoms and chains become graphite, so any other fragments can jam the face, and delay that by over 100 K. Near or below the simulated amounts of C*, DFT's layers rebuild the face or react, so their saturation is unsure, and a real face may go on reacting."}, {"member": "Co(iPr-amd)2", "note": "No temperature can be given in rev-vdW-DF2, r²SCAN+rVV10, optB88-vdW and RPBE. As the precursor lands, a ligand already lets go of much of its hold on the metal, so its binding includes that, and its first barriers aren't those of the whole molecule. Whether a search finds such a form is partly chance, and can make similar precursors' binding differ by over 2 eV. The precursor's carbon has no sink in the model's main runs, so any that stays shuts the face, and limits the growth by assumption. A lack of deposition by the precursor alone, or a window's upper end, is therefore no sign that it's stable. In the other limit, if its carbon can also become graphite with no barrier, which may be too easy, the precursor alone first goes on depositing at 375 °C in rev-vdW-DF2. Only bare C atoms and chains become graphite, so any other fragments can jam the face, and delay that by over 100 K. Each functional takes free Co(iPr-amd)2 at its own lowest spin, with 1 unpaired electron in rev-vdW-DF2, but 3 in r²SCAN+rVV10 and 3 in RPBE. On the face they all began from rev-vdW-DF2's spin, so one that favours another may bind it too weakly, by up to several tenths of an eV. Near or below the simulated amounts of C*, DFT's layers rebuild the face or react, so their saturation is unsure, and a real face may go on reacting."}, {"member": "Co(tmeda)Cl2", "note": "No temperature can be given in rev-vdW-DF2, r²SCAN+rVV10, optB88-vdW and RPBE. The precursor's carbon has no sink in the model's main runs, so any that stays shuts the face, and limits the growth by assumption. A lack of deposition by the precursor alone, or a window's upper end, is therefore no sign that it's stable. In the other limit, if its carbon can also become graphite with no barrier, which may be too easy, the precursor alone still stops up to 650 °C in rev-vdW-DF2. Other residues, or fragments that don't reach bare C, can still shut the face, so that is no sign of stability either."}, {"member": "Co2(CO)8", "note": "Perhaps lower in rev-vdW-DF2, r²SCAN+rVV10, optB88-vdW and RPBE. With no Hubbard U, rev-vdW-DF2 forms CoO from its elements with a static energy of -1.58 eV, 32% less in size than r²SCAN+rVV10's -2.33, so it may miss an oxide. The precursor's carbon has no sink in the model's main runs, so any that stays shuts the face, and limits the growth by assumption. A lack of deposition by the precursor alone, or a window's upper end, is therefore no sign that it's stable. In the other limit, if its carbon can also become graphite with no barrier, which may be too easy, the precursor alone first goes on depositing at 50 °C in rev-vdW-DF2. Only bare C atoms and chains become graphite, so any other fragments can jam the face, and delay that by over 100 K.", "rev-vdW-DF2": 323.0, "r²SCAN+rVV10": 323.0, "optB88-vdW": 323.0, "RPBE": 323.0}, {"member": "CoCp(CO)2", "note": "No temperature can be given in rev-vdW-DF2, r²SCAN+rVV10, optB88-vdW and RPBE. With no Hubbard U, rev-vdW-DF2 forms CoO from its elements with a static energy of -1.58 eV, 32% less in size than r²SCAN+rVV10's -2.33, so it may miss an oxide. The precursor's carbon has no sink in the model's main runs, so any that stays shuts the face, and limits the growth by assumption. A lack of deposition by the precursor alone, or a window's upper end, is therefore no sign that it's stable. In the other limit, if its carbon can also become graphite with no barrier, which may be too easy, the precursor alone first goes on depositing at 225 °C in rev-vdW-DF2. Only bare C atoms and chains become graphite, so any other fragments can jam the face, and delay that by over 100 K."}, {"member": "CoCp2", "note": "No temperature can be given in rev-vdW-DF2, r²SCAN+rVV10, optB88-vdW and RPBE. The precursor's carbon has no sink in the model's main runs, so any that stays shuts the face, and limits the growth by assumption. A lack of deposition by the precursor alone, or a window's upper end, is therefore no sign that it's stable. In the other limit, if its carbon can also become graphite with no barrier, which may be too easy, the precursor alone first goes on depositing at 200 °C in rev-vdW-DF2. Only bare C atoms and chains become graphite, so any other fragments can jam the face, and delay that by over 100 K."}, {"member": "CoH(PF3)4", "note": "None up to 923 K in RPBE. Perhaps lower in optB88-vdW.", "rev-vdW-DF2": 348.0, "r²SCAN+rVV10": 573.0, "optB88-vdW": 323.0}]}, {"quantity": "the lowest temperature at which one dose of the precursor by itself leaves a C atom a nm² in broken ligands, in K", "methods_and_checks": ["Our own mean-field simulations of thermal ALD on one face of the film, every 25 °C from 50 to 650 °C, with rate constants from plane-wave DFT: rev-vdW-DF2's structures and vibrations, and each functional's single points. Doses are 10 Pa of the precursor for 2 s and 100 Pa of each co-reactant for 10 s. optB88-vdW is close kin to rev-vdW-DF2, and RPBE has no dispersion, which can give a molecule a false barrier to landing. The model has only the film's own surface and buries free carbon only where a quantity says so, so it can miss the decomposition that ends a real window. It assumes that by-products never return, so that an uphill cycle can run, that a dose of Si or B limits itself, and that just one layer of a compound film can react in a cycle, and mixes freely. It also assumes that H and a co-reactant's own species don't crowd the precursor's, though in DFT's layers they do. Many windows rest on that, so a note gives rev-vdW-DF2's value with shared crowding where it differs. Each cycle has its own list of steps, whose choice can change a carbon-bearing precursor's growth hundreds of times, and decide whether there is any. A full layer can jam, since a step's products need their whole size in it, which can give a false lack of growth. Growth can be very sensitive to those sizes: making one residue 7% smaller cut one cycle's a hundredfold, and giving fragments that differ only in H their own sizes, in place of one, moved some onsets by over 200 K, in several functionals alike. Growth counts as the film's where it's near its composition, the precursor doesn't go on depositing with its residues, and no one foreign solid stays favoured, with over one atom a nm² of its foreign elements on the face, through all the doses (in unlimited growth, the precursor's) of the last cycle, or of most of the last ones where they swing. One usually is after some dose, so a real film may be impure. Growth doesn't count as self-limited where a longer dose of the precursor, or of a co-reactant with Al or Zn, was found to raise the deposit steeply, to several layers. All four functionals put every checked deposition from a halide, a carbonyl or RuO4 too far uphill, by about half of its enthalpy's mean size, so a lack of growth, or etching, may be false even where they agree. This model missed our pass mark against published processes (70% of each outcome right, and temperatures within 50 K, better than guessing their median and 75% in order). So did an earlier version, whose cases guided its changes. It ran at its own doses, on flat faces, and is fitted to no case, but wasn't built blind to any. Growth counted, self-limited or not, at any temperature that the paper tried, unless one foreign solid stayed favoured. The figures are rev-vdW-DF2's. Its new cases are too few for a pass. Of 6 processes that grew the metal, it grew it in 3, but all of those are just old cases with one more dose. In 6 that grew an oxide or a nitride, it grew no metal, but nothing else either. For 7 precursors, its temperatures of decomposition were a mean 219 K from the published ones (42% of the absolute temperature; +162 K with its sign), or 120 K (23%; +40 K) if their carbon can become graphite, against 85 K for guessing their median. Many of the published ones are only upper bounds, and one is disputed. On the old cases, which are no test of the changes, it grew the metal in 19 of the 24 that did (RPBE in 4, and rev-vdW-DF2 in 2 if every adsorbate crowds every other), and wrongly in 3 of the 11 that didn't. It was off by 78 K (16%; +58 K) in 18 lowest reported temperatures of growth, against 47 K for guessing, and by 267 K (50%; +255 K) in 8 of decomposition, or 126 K (24%; +37 K) with graphite, against 86 K. Temperatures outside 50 to 650 °C count as those ends, and without graphite 9 of the 15 precursors didn't decompose below 650 °C. Most of the processes that grew the metal burn the ligands of Ru, Rh or Ir, and none confirms the model's growth from a chloride, or of a silicide or an aluminide. The model also missed our pass mark on published processes for Co, Cu, Ni, Pt, W and four nitrides, with no silicide or aluminide among them. They were listed beforehand, but the model was then changed after runs on closely related cycles, and a few weren't calculated. In rev-vdW-DF2 it grew the metal in 13 of 15 that did (7 if every adsorbate crowds every other, and 4 in RPBE), though two of those were only a Cu precursor's own decomposition. The count stayed at 13 until more of nitrogen's steps were added, which made it 14, but that came after these results had been seen, so the gain is no test. It grew the metal in just 2 of 12 more that had been set aside as poorer tests. It grew a conducting nitride in 2 of 10 that did, and only from 450 °C. Of 28 that gave an oxide, another nitride or nothing, it wrongly grew the conductor in 11 (4 with that crowding), and nothing in 14. With O₂ or O₃ as the only co-reactant, all 12 processes of Co, Cu, Ni and W really gave oxides, but it gave the metal in 7. It was off by a mean 122 K (23% of the absolute temperature; +89 K with its sign) in 11 lowest reported temperatures of growth, most of all on the nitrides, against 79 K for guessing their median. In 11 temperatures of decomposition, many only bounds and none on Cu or Ni, it was off by 264 K (51%; +264 K), or 135 K (26%; +84 K) with graphite, against 66 K. Those figures count as 650 °C the 2 that didn't grow below that, and the 7 that didn't decompose (1 with graphite)."], "members": [{"member": "Co(CH2CHCH2)(CO)3", "note": "Perhaps lower in rev-vdW-DF2, r²SCAN+rVV10, optB88-vdW and RPBE. With no Hubbard U, rev-vdW-DF2 forms CoO from its elements with a static energy of -1.58 eV, 32% less in size than r²SCAN+rVV10's -2.33, so it may miss an oxide. The precursor's carbon has no sink in the model's main runs, so any that stays shuts the face, and limits the growth by assumption. A lack of deposition by the precursor alone, or a window's upper end, is therefore no sign that it's stable. In the other limit, if its carbon can also become graphite with no barrier, which may be too easy, the precursor alone first goes on depositing at 100 °C in rev-vdW-DF2. Only bare C atoms and chains become graphite, so any other fragments can jam the face, and delay that by over 100 K. Near or below the simulated amounts of C*, DFT's layers rebuild the face or react, so their saturation is unsure, and a real face may go on reacting.", "rev-vdW-DF2": 323.0, "r²SCAN+rVV10": 323.0, "optB88-vdW": 323.0, "RPBE": 323.0}, {"member": "Co(CO)3(NO)", "note": "None up to 923 K in rev-vdW-DF2, r²SCAN+rVV10, optB88-vdW and RPBE. In optB88-vdW it may lie at a temperature above 673 K whose equations couldn't be integrated. With no Hubbard U, rev-vdW-DF2 forms CoO from its elements with a static energy of -1.58 eV, 32% less in size than r²SCAN+rVV10's -2.33, so it may miss an oxide. At 150 °C in r²SCAN+rVV10; 325 to 350 °C in RPBE the deposit rises in step with the precursor's dose, though the precursor alone deposits almost nothing. That run has only the shared steps, and may crowd the precursor's own O, N or Si differently, so either result may be false. The precursor's carbon has no sink in the model's main runs, so any that stays shuts the face, and limits the growth by assumption. A lack of deposition by the precursor alone, or a window's upper end, is therefore no sign that it's stable. In the other limit, if its carbon can also become graphite with no barrier, which may be too easy, the precursor alone first goes on depositing at 225 °C in rev-vdW-DF2. Only bare C atoms and chains become graphite, so any other fragments can jam the face, and delay that by over 100 K."}, {"member": "Co(EtCp)2", "note": "None up to 923 K in RPBE. Perhaps lower in rev-vdW-DF2, r²SCAN+rVV10 and optB88-vdW. The precursor's carbon has no sink in the model's main runs, so any that stays shuts the face, and limits the growth by assumption. A lack of deposition by the precursor alone, or a window's upper end, is therefore no sign that it's stable. In the other limit, if its carbon can also become graphite with no barrier, which may be too easy, the precursor alone first goes on depositing at 200 °C in rev-vdW-DF2. Only bare C atoms and chains become graphite, so any other fragments can jam the face, and delay that by over 100 K. Near or below the simulated amounts of C*, DFT's layers rebuild the face or react, so their saturation is unsure, and a real face may go on reacting.", "rev-vdW-DF2": 323.0, "r²SCAN+rVV10": 323.0, "optB88-vdW": 323.0}, {"member": "Co(Me-amd)2", "note": "None up to 923 K in RPBE. Perhaps lower in rev-vdW-DF2, r²SCAN+rVV10 and optB88-vdW. The precursor's carbon has no sink in the model's main runs, so any that stays shuts the face, and limits the growth by assumption. A lack of deposition by the precursor alone, or a window's upper end, is therefore no sign that it's stable. In the other limit, if its carbon can also become graphite with no barrier, which may be too easy, the precursor alone first goes on depositing at 250 °C in rev-vdW-DF2. Only bare C atoms and chains become graphite, so any other fragments can jam the face, and delay that by over 100 K. Each functional takes free Co(Me-amd)2 at its own lowest spin, with 1 unpaired electron in rev-vdW-DF2, but 3 in r²SCAN+rVV10. On the face they all began from rev-vdW-DF2's spin, so one that favours another may bind it too weakly, by up to several tenths of an eV. Near or below the simulated amounts of C*, DFT's layers rebuild the face or react, so their saturation is unsure, and a real face may go on reacting.", "rev-vdW-DF2": 323.0, "r²SCAN+rVV10": 323.0, "optB88-vdW": 323.0}, {"member": "Co(acac)2", "note": "None up to 923 K in RPBE. Perhaps lower in rev-vdW-DF2, r²SCAN+rVV10 and optB88-vdW. With no Hubbard U, rev-vdW-DF2 forms CoO from its elements with a static energy of -1.58 eV, 32% less in size than r²SCAN+rVV10's -2.33, so it may miss an oxide. The precursor's carbon has no sink in the model's main runs, so any that stays shuts the face, and limits the growth by assumption. A lack of deposition by the precursor alone, or a window's upper end, is therefore no sign that it's stable. In the other limit, if its carbon can also become graphite with no barrier, which may be too easy, the precursor alone first goes on depositing at 150 °C in rev-vdW-DF2. Only bare C atoms and chains become graphite, so any other fragments can jam the face, and delay that by over 100 K. Each functional takes free Co(acac)2 at its own lowest spin, with 1 unpaired electron in rev-vdW-DF2, but 3 in r²SCAN+rVV10. On the face they all began from rev-vdW-DF2's spin, so one that favours another may bind it too weakly, by up to several tenths of an eV. Near or below the simulated amounts of C*, DFT's layers rebuild the face or react, so their saturation is unsure, and a real face may go on reacting.", "rev-vdW-DF2": 323.0, "r²SCAN+rVV10": 323.0, "optB88-vdW": 323.0}, {"member": "Co(acac)3", "note": "None up to 923 K in RPBE. Perhaps lower in rev-vdW-DF2, r²SCAN+rVV10 and optB88-vdW. With no Hubbard U, rev-vdW-DF2 forms CoO from its elements with a static energy of -1.58 eV, 32% less in size than r²SCAN+rVV10's -2.33, so it may miss an oxide. As the precursor lands, a ligand already lets go of much of its hold on the metal, so its binding includes that, and its first barriers aren't those of the whole molecule. Whether a search finds such a form is partly chance, and can make similar precursors' binding differ by over 2 eV. The precursor's carbon has no sink in the model's main runs, so any that stays shuts the face, and limits the growth by assumption. A lack of deposition by the precursor alone, or a window's upper end, is therefore no sign that it's stable. In the other limit, if its carbon can also become graphite with no barrier, which may be too easy, the precursor alone first goes on depositing at 175 °C in rev-vdW-DF2. Only bare C atoms and chains become graphite, so any other fragments can jam the face, and delay that by over 100 K. Near or below the simulated amounts of C*, DFT's layers rebuild the face or react, so their saturation is unsure, and a real face may go on reacting.", "rev-vdW-DF2": 323.0, "r²SCAN+rVV10": 323.0, "optB88-vdW": 323.0}, {"member": "Co(iPr-amd)2", "note": "None up to 923 K in RPBE. Perhaps lower in rev-vdW-DF2, r²SCAN+rVV10 and optB88-vdW. As the precursor lands, a ligand already lets go of much of its hold on the metal, so its binding includes that, and its first barriers aren't those of the whole molecule. Whether a search finds such a form is partly chance, and can make similar precursors' binding differ by over 2 eV. The precursor's carbon has no sink in the model's main runs, so any that stays shuts the face, and limits the growth by assumption. A lack of deposition by the precursor alone, or a window's upper end, is therefore no sign that it's stable. In the other limit, if its carbon can also become graphite with no barrier, which may be too easy, the precursor alone first goes on depositing at 375 °C in rev-vdW-DF2. Only bare C atoms and chains become graphite, so any other fragments can jam the face, and delay that by over 100 K. Each functional takes free Co(iPr-amd)2 at its own lowest spin, with 1 unpaired electron in rev-vdW-DF2, but 3 in r²SCAN+rVV10 and 3 in RPBE. On the face they all began from rev-vdW-DF2's spin, so one that favours another may bind it too weakly, by up to several tenths of an eV. Near or below the simulated amounts of C*, DFT's layers rebuild the face or react, so their saturation is unsure, and a real face may go on reacting.", "rev-vdW-DF2": 323.0, "r²SCAN+rVV10": 323.0, "optB88-vdW": 323.0}, {"member": "Co(tmeda)Cl2", "note": "None up to 923 K in RPBE. The precursor's carbon has no sink in the model's main runs, so any that stays shuts the face, and limits the growth by assumption. A lack of deposition by the precursor alone, or a window's upper end, is therefore no sign that it's stable. In the other limit, if its carbon can also become graphite with no barrier, which may be too easy, the precursor alone still stops up to 650 °C in rev-vdW-DF2. Other residues, or fragments that don't reach bare C, can still shut the face, so that is no sign of stability either.", "r²SCAN+rVV10": 498.0}, {"member": "Co2(CO)8", "note": "None up to 923 K in rev-vdW-DF2, r²SCAN+rVV10, optB88-vdW and RPBE. With no Hubbard U, rev-vdW-DF2 forms CoO from its elements with a static energy of -1.58 eV, 32% less in size than r²SCAN+rVV10's -2.33, so it may miss an oxide. The precursor's carbon has no sink in the model's main runs, so any that stays shuts the face, and limits the growth by assumption. A lack of deposition by the precursor alone, or a window's upper end, is therefore no sign that it's stable. In the other limit, if its carbon can also become graphite with no barrier, which may be too easy, the precursor alone first goes on depositing at 50 °C in rev-vdW-DF2. Only bare C atoms and chains become graphite, so any other fragments can jam the face, and delay that by over 100 K."}, {"member": "CoCp(CO)2", "note": "Perhaps lower in rev-vdW-DF2, r²SCAN+rVV10 and optB88-vdW. With no Hubbard U, rev-vdW-DF2 forms CoO from its elements with a static energy of -1.58 eV, 32% less in size than r²SCAN+rVV10's -2.33, so it may miss an oxide. The precursor's carbon has no sink in the model's main runs, so any that stays shuts the face, and limits the growth by assumption. A lack of deposition by the precursor alone, or a window's upper end, is therefore no sign that it's stable. In the other limit, if its carbon can also become graphite with no barrier, which may be too easy, the precursor alone first goes on depositing at 225 °C in rev-vdW-DF2. Only bare C atoms and chains become graphite, so any other fragments can jam the face, and delay that by over 100 K.", "rev-vdW-DF2": 323.0, "r²SCAN+rVV10": 323.0, "optB88-vdW": 323.0, "RPBE": 423.0}, {"member": "CoCp2", "note": "None up to 923 K in RPBE. Perhaps lower in rev-vdW-DF2, r²SCAN+rVV10 and optB88-vdW. The precursor's carbon has no sink in the model's main runs, so any that stays shuts the face, and limits the growth by assumption. A lack of deposition by the precursor alone, or a window's upper end, is therefore no sign that it's stable. In the other limit, if its carbon can also become graphite with no barrier, which may be too easy, the precursor alone first goes on depositing at 200 °C in rev-vdW-DF2. Only bare C atoms and chains become graphite, so any other fragments can jam the face, and delay that by over 100 K.", "rev-vdW-DF2": 323.0, "r²SCAN+rVV10": 323.0, "optB88-vdW": 323.0}]}, {"quantity": "the lowest temperature at which the precursor by itself goes on depositing if its carbon can also become graphite with no barrier, in K", "methods_and_checks": ["Our own mean-field simulations of thermal ALD on one face of the film, every 25 °C from 50 to 650 °C, with rate constants from plane-wave DFT: rev-vdW-DF2's structures and vibrations, and each functional's single points. Doses are 10 Pa of the precursor for 2 s and 100 Pa of each co-reactant for 10 s. optB88-vdW is close kin to rev-vdW-DF2, and RPBE has no dispersion, which can give a molecule a false barrier to landing. The model has only the film's own surface and buries free carbon only where a quantity says so, so it can miss the decomposition that ends a real window. It assumes that by-products never return, so that an uphill cycle can run, that a dose of Si or B limits itself, and that just one layer of a compound film can react in a cycle, and mixes freely. It also assumes that H and a co-reactant's own species don't crowd the precursor's, though in DFT's layers they do. Many windows rest on that, so a note gives rev-vdW-DF2's value with shared crowding where it differs. Each cycle has its own list of steps, whose choice can change a carbon-bearing precursor's growth hundreds of times, and decide whether there is any. A full layer can jam, since a step's products need their whole size in it, which can give a false lack of growth. Growth can be very sensitive to those sizes: making one residue 7% smaller cut one cycle's a hundredfold, and giving fragments that differ only in H their own sizes, in place of one, moved some onsets by over 200 K, in several functionals alike. Growth counts as the film's where it's near its composition, the precursor doesn't go on depositing with its residues, and no one foreign solid stays favoured, with over one atom a nm² of its foreign elements on the face, through all the doses (in unlimited growth, the precursor's) of the last cycle, or of most of the last ones where they swing. One usually is after some dose, so a real film may be impure. Growth doesn't count as self-limited where a longer dose of the precursor, or of a co-reactant with Al or Zn, was found to raise the deposit steeply, to several layers. All four functionals put every checked deposition from a halide, a carbonyl or RuO4 too far uphill, by about half of its enthalpy's mean size, so a lack of growth, or etching, may be false even where they agree. This model missed our pass mark against published processes (70% of each outcome right, and temperatures within 50 K, better than guessing their median and 75% in order). So did an earlier version, whose cases guided its changes. It ran at its own doses, on flat faces, and is fitted to no case, but wasn't built blind to any. Growth counted, self-limited or not, at any temperature that the paper tried, unless one foreign solid stayed favoured. The figures are rev-vdW-DF2's. Its new cases are too few for a pass. Of 6 processes that grew the metal, it grew it in 3, but all of those are just old cases with one more dose. In 6 that grew an oxide or a nitride, it grew no metal, but nothing else either. For 7 precursors, its temperatures of decomposition were a mean 219 K from the published ones (42% of the absolute temperature; +162 K with its sign), or 120 K (23%; +40 K) if their carbon can become graphite, against 85 K for guessing their median. Many of the published ones are only upper bounds, and one is disputed. On the old cases, which are no test of the changes, it grew the metal in 19 of the 24 that did (RPBE in 4, and rev-vdW-DF2 in 2 if every adsorbate crowds every other), and wrongly in 3 of the 11 that didn't. It was off by 78 K (16%; +58 K) in 18 lowest reported temperatures of growth, against 47 K for guessing, and by 267 K (50%; +255 K) in 8 of decomposition, or 126 K (24%; +37 K) with graphite, against 86 K. Temperatures outside 50 to 650 °C count as those ends, and without graphite 9 of the 15 precursors didn't decompose below 650 °C. Most of the processes that grew the metal burn the ligands of Ru, Rh or Ir, and none confirms the model's growth from a chloride, or of a silicide or an aluminide. The model also missed our pass mark on published processes for Co, Cu, Ni, Pt, W and four nitrides, with no silicide or aluminide among them. They were listed beforehand, but the model was then changed after runs on closely related cycles, and a few weren't calculated. In rev-vdW-DF2 it grew the metal in 13 of 15 that did (7 if every adsorbate crowds every other, and 4 in RPBE), though two of those were only a Cu precursor's own decomposition. The count stayed at 13 until more of nitrogen's steps were added, which made it 14, but that came after these results had been seen, so the gain is no test. It grew the metal in just 2 of 12 more that had been set aside as poorer tests. It grew a conducting nitride in 2 of 10 that did, and only from 450 °C. Of 28 that gave an oxide, another nitride or nothing, it wrongly grew the conductor in 11 (4 with that crowding), and nothing in 14. With O₂ or O₃ as the only co-reactant, all 12 processes of Co, Cu, Ni and W really gave oxides, but it gave the metal in 7. It was off by a mean 122 K (23% of the absolute temperature; +89 K with its sign) in 11 lowest reported temperatures of growth, most of all on the nitrides, against 79 K for guessing their median. In 11 temperatures of decomposition, many only bounds and none on Cu or Ni, it was off by 264 K (51%; +264 K), or 135 K (26%; +84 K) with graphite, against 66 K. Those figures count as 650 °C the 2 that didn't grow below that, and the 7 that didn't decompose (1 with graphite)."], "members": [{"member": "Co(CH2CHCH2)(CO)3", "note": "With shared crowding, 423 K. With no Hubbard U, rev-vdW-DF2 forms CoO from its elements with a static energy of -1.58 eV, 32% less in size than r²SCAN+rVV10's -2.33, so it may miss an oxide. The precursor's carbon has no sink in the model's main runs, so any that stays shuts the face, and limits the growth by assumption. A lack of deposition by the precursor alone, or a window's upper end, is therefore no sign that it's stable. In the other limit, if its carbon can also become graphite with no barrier, which may be too easy, the precursor alone first goes on depositing at 100 °C in rev-vdW-DF2. Only bare C atoms and chains become graphite, so any other fragments can jam the face, and delay that by over 100 K. Near or below the simulated amounts of C*, DFT's layers rebuild the face or react, so their saturation is unsure, and a real face may go on reacting.", "rev-vdW-DF2": 373.0, "r²SCAN+rVV10": 423.0, "optB88-vdW": 398.0, "RPBE": 423.0}, {"member": "Co(CO)3(NO)", "note": "No temperature can be given in RPBE. With no Hubbard U, rev-vdW-DF2 forms CoO from its elements with a static energy of -1.58 eV, 32% less in size than r²SCAN+rVV10's -2.33, so it may miss an oxide. At 150 °C in r²SCAN+rVV10; 325 to 350 °C in RPBE the deposit rises in step with the precursor's dose, though the precursor alone deposits almost nothing. That run has only the shared steps, and may crowd the precursor's own O, N or Si differently, so either result may be false. The precursor's carbon has no sink in the model's main runs, so any that stays shuts the face, and limits the growth by assumption. A lack of deposition by the precursor alone, or a window's upper end, is therefore no sign that it's stable. In the other limit, if its carbon can also become graphite with no barrier, which may be too easy, the precursor alone first goes on depositing at 225 °C in rev-vdW-DF2. Only bare C atoms and chains become graphite, so any other fragments can jam the face, and delay that by over 100 K.", "rev-vdW-DF2": 498.0, "r²SCAN+rVV10": 448.0, "optB88-vdW": 498.0}, {"member": "Co(EtCp)2", "note": "No temperature can be given in RPBE. With shared crowding, 498 K. The precursor's carbon has no sink in the model's main runs, so any that stays shuts the face, and limits the growth by assumption. A lack of deposition by the precursor alone, or a window's upper end, is therefore no sign that it's stable. In the other limit, if its carbon can also become graphite with no barrier, which may be too easy, the precursor alone first goes on depositing at 200 °C in rev-vdW-DF2. Only bare C atoms and chains become graphite, so any other fragments can jam the face, and delay that by over 100 K. Near or below the simulated amounts of C*, DFT's layers rebuild the face or react, so their saturation is unsure, and a real face may go on reacting."}, {"member": "Co(Me-amd)2", "note": "No temperature can be given in RPBE. The precursor's carbon has no sink in the model's main runs, so any that stays shuts the face, and limits the growth by assumption. A lack of deposition by the precursor alone, or a window's upper end, is therefore no sign that it's stable. In the other limit, if its carbon can also become graphite with no barrier, which may be too easy, the precursor alone first goes on depositing at 250 °C in rev-vdW-DF2. Only bare C atoms and chains become graphite, so any other fragments can jam the face, and delay that by over 100 K. Each functional takes free Co(Me-amd)2 at its own lowest spin, with 1 unpaired electron in rev-vdW-DF2, but 3 in r²SCAN+rVV10. On the face they all began from rev-vdW-DF2's spin, so one that favours another may bind it too weakly, by up to several tenths of an eV. Near or below the simulated amounts of C*, DFT's layers rebuild the face or react, so their saturation is unsure, and a real face may go on reacting.", "rev-vdW-DF2": 523.0, "r²SCAN+rVV10": 573.0, "optB88-vdW": 548.0}, {"member": "Co(acac)2", "note": "No temperature can be given in RPBE. With no Hubbard U, rev-vdW-DF2 forms CoO from its elements with a static energy of -1.58 eV, 32% less in size than r²SCAN+rVV10's -2.33, so it may miss an oxide. The precursor's carbon has no sink in the model's main runs, so any that stays shuts the face, and limits the growth by assumption. A lack of deposition by the precursor alone, or a window's upper end, is therefore no sign that it's stable. In the other limit, if its carbon can also become graphite with no barrier, which may be too easy, the precursor alone first goes on depositing at 150 °C in rev-vdW-DF2. Only bare C atoms and chains become graphite, so any other fragments can jam the face, and delay that by over 100 K. Each functional takes free Co(acac)2 at its own lowest spin, with 1 unpaired electron in rev-vdW-DF2, but 3 in r²SCAN+rVV10. On the face they all began from rev-vdW-DF2's spin, so one that favours another may bind it too weakly, by up to several tenths of an eV. Near or below the simulated amounts of C*, DFT's layers rebuild the face or react, so their saturation is unsure, and a real face may go on reacting.", "rev-vdW-DF2": 423.0, "optB88-vdW": 423.0}, {"member": "Co(acac)3", "note": "No temperature can be given in RPBE. With no Hubbard U, rev-vdW-DF2 forms CoO from its elements with a static energy of -1.58 eV, 32% less in size than r²SCAN+rVV10's -2.33, so it may miss an oxide. As the precursor lands, a ligand already lets go of much of its hold on the metal, so its binding includes that, and its first barriers aren't those of the whole molecule. Whether a search finds such a form is partly chance, and can make similar precursors' binding differ by over 2 eV. The precursor's carbon has no sink in the model's main runs, so any that stays shuts the face, and limits the growth by assumption. A lack of deposition by the precursor alone, or a window's upper end, is therefore no sign that it's stable. In the other limit, if its carbon can also become graphite with no barrier, which may be too easy, the precursor alone first goes on depositing at 175 °C in rev-vdW-DF2. Only bare C atoms and chains become graphite, so any other fragments can jam the face, and delay that by over 100 K. Near or below the simulated amounts of C*, DFT's layers rebuild the face or react, so their saturation is unsure, and a real face may go on reacting.", "rev-vdW-DF2": 448.0, "optB88-vdW": 423.0}, {"member": "Co(iPr-amd)2", "note": "No temperature can be given in RPBE. As the precursor lands, a ligand already lets go of much of its hold on the metal, so its binding includes that, and its first barriers aren't those of the whole molecule. Whether a search finds such a form is partly chance, and can make similar precursors' binding differ by over 2 eV. The precursor's carbon has no sink in the model's main runs, so any that stays shuts the face, and limits the growth by assumption. A lack of deposition by the precursor alone, or a window's upper end, is therefore no sign that it's stable. In the other limit, if its carbon can also become graphite with no barrier, which may be too easy, the precursor alone first goes on depositing at 375 °C in rev-vdW-DF2. Only bare C atoms and chains become graphite, so any other fragments can jam the face, and delay that by over 100 K. Each functional takes free Co(iPr-amd)2 at its own lowest spin, with 1 unpaired electron in rev-vdW-DF2, but 3 in r²SCAN+rVV10 and 3 in RPBE. On the face they all began from rev-vdW-DF2's spin, so one that favours another may bind it too weakly, by up to several tenths of an eV. Near or below the simulated amounts of C*, DFT's layers rebuild the face or react, so their saturation is unsure, and a real face may go on reacting.", "rev-vdW-DF2": 648.0, "optB88-vdW": 648.0}, {"member": "Co(tmeda)Cl2", "note": "No temperature can be given in rev-vdW-DF2, r²SCAN+rVV10, optB88-vdW and RPBE. The precursor's carbon has no sink in the model's main runs, so any that stays shuts the face, and limits the growth by assumption. A lack of deposition by the precursor alone, or a window's upper end, is therefore no sign that it's stable. In the other limit, if its carbon can also become graphite with no barrier, which may be too easy, the precursor alone still stops up to 650 °C in rev-vdW-DF2. Other residues, or fragments that don't reach bare C, can still shut the face, so that is no sign of stability either."}, {"member": "Co2(CO)8", "note": "Perhaps lower in rev-vdW-DF2, r²SCAN+rVV10, optB88-vdW and RPBE. With no Hubbard U, rev-vdW-DF2 forms CoO from its elements with a static energy of -1.58 eV, 32% less in size than r²SCAN+rVV10's -2.33, so it may miss an oxide. The precursor's carbon has no sink in the model's main runs, so any that stays shuts the face, and limits the growth by assumption. A lack of deposition by the precursor alone, or a window's upper end, is therefore no sign that it's stable. In the other limit, if its carbon can also become graphite with no barrier, which may be too easy, the precursor alone first goes on depositing at 50 °C in rev-vdW-DF2. Only bare C atoms and chains become graphite, so any other fragments can jam the face, and delay that by over 100 K.", "rev-vdW-DF2": 323.0, "r²SCAN+rVV10": 323.0, "optB88-vdW": 323.0, "RPBE": 323.0}, {"member": "CoCp(CO)2", "note": "With shared crowding, 523 K. With no Hubbard U, rev-vdW-DF2 forms CoO from its elements with a static energy of -1.58 eV, 32% less in size than r²SCAN+rVV10's -2.33, so it may miss an oxide. The precursor's carbon has no sink in the model's main runs, so any that stays shuts the face, and limits the growth by assumption. A lack of deposition by the precursor alone, or a window's upper end, is therefore no sign that it's stable. In the other limit, if its carbon can also become graphite with no barrier, which may be too easy, the precursor alone first goes on depositing at 225 °C in rev-vdW-DF2. Only bare C atoms and chains become graphite, so any other fragments can jam the face, and delay that by over 100 K.", "rev-vdW-DF2": 498.0, "r²SCAN+rVV10": 548.0, "optB88-vdW": 548.0, "RPBE": 548.0}, {"member": "CoCp2", "note": "No temperature can be given in RPBE. With shared crowding, 498 K. The precursor's carbon has no sink in the model's main runs, so any that stays shuts the face, and limits the growth by assumption. A lack of deposition by the precursor alone, or a window's upper end, is therefore no sign that it's stable. In the other limit, if its carbon can also become graphite with no barrier, which may be too easy, the precursor alone first goes on depositing at 200 °C in rev-vdW-DF2. Only bare C atoms and chains become graphite, so any other fragments can jam the face, and delay that by over 100 K.", "r²SCAN+rVV10": 523.0, "optB88-vdW": 523.0}]}, {"quantity": "the width of the film's window of self-limited growth up to 400 °C, in K (25 for each temperature in it)", "methods_and_checks": ["Our own mean-field simulations of thermal ALD on one face of the film, every 25 °C from 50 to 650 °C, with rate constants from plane-wave DFT: rev-vdW-DF2's structures and vibrations, and each functional's single points. Doses are 10 Pa of the precursor for 2 s and 100 Pa of each co-reactant for 10 s. optB88-vdW is close kin to rev-vdW-DF2, and RPBE has no dispersion, which can give a molecule a false barrier to landing. The model has only the film's own surface and buries free carbon only where a quantity says so, so it can miss the decomposition that ends a real window. It assumes that by-products never return, so that an uphill cycle can run, that a dose of Si or B limits itself, and that just one layer of a compound film can react in a cycle, and mixes freely. It also assumes that H and a co-reactant's own species don't crowd the precursor's, though in DFT's layers they do. Many windows rest on that, so a note gives rev-vdW-DF2's value with shared crowding where it differs. Each cycle has its own list of steps, whose choice can change a carbon-bearing precursor's growth hundreds of times, and decide whether there is any. A full layer can jam, since a step's products need their whole size in it, which can give a false lack of growth. Growth can be very sensitive to those sizes: making one residue 7% smaller cut one cycle's a hundredfold, and giving fragments that differ only in H their own sizes, in place of one, moved some onsets by over 200 K, in several functionals alike. Growth counts as the film's where it's near its composition, the precursor doesn't go on depositing with its residues, and no one foreign solid stays favoured, with over one atom a nm² of its foreign elements on the face, through all the doses (in unlimited growth, the precursor's) of the last cycle, or of most of the last ones where they swing. One usually is after some dose, so a real film may be impure. Growth doesn't count as self-limited where a longer dose of the precursor, or of a co-reactant with Al or Zn, was found to raise the deposit steeply, to several layers. All four functionals put every checked deposition from a halide, a carbonyl or RuO4 too far uphill, by about half of its enthalpy's mean size, so a lack of growth, or etching, may be false even where they agree. This model missed our pass mark against published processes (70% of each outcome right, and temperatures within 50 K, better than guessing their median and 75% in order). So did an earlier version, whose cases guided its changes. It ran at its own doses, on flat faces, and is fitted to no case, but wasn't built blind to any. Growth counted, self-limited or not, at any temperature that the paper tried, unless one foreign solid stayed favoured. The figures are rev-vdW-DF2's. Its new cases are too few for a pass. Of 6 processes that grew the metal, it grew it in 3, but all of those are just old cases with one more dose. In 6 that grew an oxide or a nitride, it grew no metal, but nothing else either. For 7 precursors, its temperatures of decomposition were a mean 219 K from the published ones (42% of the absolute temperature; +162 K with its sign), or 120 K (23%; +40 K) if their carbon can become graphite, against 85 K for guessing their median. Many of the published ones are only upper bounds, and one is disputed. On the old cases, which are no test of the changes, it grew the metal in 19 of the 24 that did (RPBE in 4, and rev-vdW-DF2 in 2 if every adsorbate crowds every other), and wrongly in 3 of the 11 that didn't. It was off by 78 K (16%; +58 K) in 18 lowest reported temperatures of growth, against 47 K for guessing, and by 267 K (50%; +255 K) in 8 of decomposition, or 126 K (24%; +37 K) with graphite, against 86 K. Temperatures outside 50 to 650 °C count as those ends, and without graphite 9 of the 15 precursors didn't decompose below 650 °C. Most of the processes that grew the metal burn the ligands of Ru, Rh or Ir, and none confirms the model's growth from a chloride, or of a silicide or an aluminide. The model also missed our pass mark on published processes for Co, Cu, Ni, Pt, W and four nitrides, with no silicide or aluminide among them. They were listed beforehand, but the model was then changed after runs on closely related cycles, and a few weren't calculated. In rev-vdW-DF2 it grew the metal in 13 of 15 that did (7 if every adsorbate crowds every other, and 4 in RPBE), though two of those were only a Cu precursor's own decomposition. The count stayed at 13 until more of nitrogen's steps were added, which made it 14, but that came after these results had been seen, so the gain is no test. It grew the metal in just 2 of 12 more that had been set aside as poorer tests. It grew a conducting nitride in 2 of 10 that did, and only from 450 °C. Of 28 that gave an oxide, another nitride or nothing, it wrongly grew the conductor in 11 (4 with that crowding), and nothing in 14. With O₂ or O₃ as the only co-reactant, all 12 processes of Co, Cu, Ni and W really gave oxides, but it gave the metal in 7. It was off by a mean 122 K (23% of the absolute temperature; +89 K with its sign) in 11 lowest reported temperatures of growth, most of all on the nitrides, against 79 K for guessing their median. In 11 temperatures of decomposition, many only bounds and none on Cu or Ni, it was off by 264 K (51%; +264 K), or 135 K (26%; +84 K) with graphite, against 66 K. Those figures count as 650 °C the 2 that didn't grow below that, and the 7 that didn't decompose (1 with graphite)."], "members": [{"member": "Co(CH2CHCH2)(CO)3", "note": "With shared crowding, 25 K. The precursor's own deposition leaves 0 K of rev-vdW-DF2's window if its carbon can also become graphite with no barrier. At 325 °C rev-vdW-DF2 favours solid C after Co(CH2CHCH2)(CO)3, by 1.07 eV an atom; and Co3O4 after H2O2, by 0.18 eV an atom. The model keeps such atoms on top, for another dose to remove, so a real film may be less pure, or that solid. With no Hubbard U, rev-vdW-DF2 forms CoO from its elements with a static energy of -1.58 eV, 32% less in size than r²SCAN+rVV10's -2.33, so it may miss an oxide. The precursor's carbon has no sink in the model's main runs, so any that stays shuts the face, and limits the growth by assumption. A lack of deposition by the precursor alone, or a window's upper end, is therefore no sign that it's stable. In the other limit, if its carbon can also become graphite with no barrier, which may be too easy, the precursor alone first goes on depositing at 100 °C in rev-vdW-DF2. Only bare C atoms and chains become graphite, so any other fragments can jam the face, and delay that by over 100 K. At 175 °C in rev-vdW-DF2 the cycles don't settle, but swing, and their mean is given. Such swings need the model's uniform layer, and may not be real. Near or below the simulated amounts of C*, DFT's layers rebuild the face or react, so their saturation is unsure, and a real face may go on reacting.", "rev-vdW-DF2": 175.0, "r²SCAN+rVV10": 0.0, "optB88-vdW": 175.0, "RPBE": 125.0}, {"member": "Co(CO)3(NO)", "note": "With no Hubbard U, rev-vdW-DF2 forms CoO from its elements with a static energy of -1.58 eV, 32% less in size than r²SCAN+rVV10's -2.33, so it may miss an oxide. At 150 °C in r²SCAN+rVV10; 325 to 350 °C in RPBE the deposit rises in step with the precursor's dose, though the precursor alone deposits almost nothing. That run has only the shared steps, and may crowd the precursor's own O, N or Si differently, so either result may be false. The precursor's carbon has no sink in the model's main runs, so any that stays shuts the face, and limits the growth by assumption. A lack of deposition by the precursor alone, or a window's upper end, is therefore no sign that it's stable. In the other limit, if its carbon can also become graphite with no barrier, which may be too easy, the precursor alone first goes on depositing at 225 °C in rev-vdW-DF2. Only bare C atoms and chains become graphite, so any other fragments can jam the face, and delay that by over 100 K.", "rev-vdW-DF2": 0.0, "r²SCAN+rVV10": 0.0, "optB88-vdW": 0.0, "RPBE": 75.0}, {"member": "Co(EtCp)2", "note": "With shared crowding, 0 K. The precursor's own deposition leaves 0 K of rev-vdW-DF2's window if its carbon can also become graphite with no barrier. At 325 °C rev-vdW-DF2 favours solid C after Co(EtCp)2, by 0.71 eV an atom; and Co3O4 after H2O2, by 0.18 eV an atom. The model keeps such atoms on top, for another dose to remove, so a real film may be less pure, or that solid. With no Hubbard U, rev-vdW-DF2 forms CoO from its elements with a static energy of -1.58 eV, 32% less in size than r²SCAN+rVV10's -2.33, so it may miss an oxide. The precursor's carbon has no sink in the model's main runs, so any that stays shuts the face, and limits the growth by assumption. A lack of deposition by the precursor alone, or a window's upper end, is therefore no sign that it's stable. In the other limit, if its carbon can also become graphite with no barrier, which may be too easy, the precursor alone first goes on depositing at 200 °C in rev-vdW-DF2. Only bare C atoms and chains become graphite, so any other fragments can jam the face, and delay that by over 100 K. At 250 °C in rev-vdW-DF2 the cycles don't settle, but swing, and their mean is given. Such swings need the model's uniform layer, and may not be real. Near or below the simulated amounts of C*, DFT's layers rebuild the face or react, so their saturation is unsure, and a real face may go on reacting.", "rev-vdW-DF2": 175.0, "r²SCAN+rVV10": 75.0, "optB88-vdW": 125.0, "RPBE": 0.0}, {"member": "Co(Me-amd)2", "note": "With shared crowding, 0 K. The precursor's own deposition leaves 0 K of rev-vdW-DF2's window if its carbon can also become graphite with no barrier. At 375 °C rev-vdW-DF2 favours solid C after Co(Me-amd)2, by 0.80 eV an atom; and Co3O4 after H2O2, by 0.21 eV an atom. The model keeps such atoms on top, for another dose to remove, so a real film may be less pure, or that solid. With no Hubbard U, rev-vdW-DF2 forms CoO from its elements with a static energy of -1.58 eV, 32% less in size than r²SCAN+rVV10's -2.33, so it may miss an oxide. The precursor's carbon has no sink in the model's main runs, so any that stays shuts the face, and limits the growth by assumption. A lack of deposition by the precursor alone, or a window's upper end, is therefore no sign that it's stable. In the other limit, if its carbon can also become graphite with no barrier, which may be too easy, the precursor alone first goes on depositing at 250 °C in rev-vdW-DF2. Only bare C atoms and chains become graphite, so any other fragments can jam the face, and delay that by over 100 K. Each functional takes free Co(Me-amd)2 at its own lowest spin, with 1 unpaired electron in rev-vdW-DF2, but 3 in r²SCAN+rVV10. On the face they all began from rev-vdW-DF2's spin, so one that favours another may bind it too weakly, by up to several tenths of an eV. Near or below the simulated amounts of C*, DFT's layers rebuild the face or react, so their saturation is unsure, and a real face may go on reacting.", "rev-vdW-DF2": 100.0, "r²SCAN+rVV10": 75.0, "optB88-vdW": 100.0, "RPBE": 0.0}, {"member": "Co(acac)2", "note": "With shared crowding, 0 K. The precursor's own deposition leaves 0 K of rev-vdW-DF2's window if its carbon can also become graphite with no barrier. At 325 °C rev-vdW-DF2 favours solid C after Co(acac)2, by 0.84 eV an atom; and Co3O4 after H2O2, by 0.18 eV an atom. The model keeps such atoms on top, for another dose to remove, so a real film may be less pure, or that solid. With no Hubbard U, rev-vdW-DF2 forms CoO from its elements with a static energy of -1.58 eV, 32% less in size than r²SCAN+rVV10's -2.33, so it may miss an oxide. The precursor's carbon has no sink in the model's main runs, so any that stays shuts the face, and limits the growth by assumption. A lack of deposition by the precursor alone, or a window's upper end, is therefore no sign that it's stable. In the other limit, if its carbon can also become graphite with no barrier, which may be too easy, the precursor alone first goes on depositing at 150 °C in rev-vdW-DF2. Only bare C atoms and chains become graphite, so any other fragments can jam the face, and delay that by over 100 K. Each functional takes free Co(acac)2 at its own lowest spin, with 1 unpaired electron in rev-vdW-DF2, but 3 in r²SCAN+rVV10. On the face they all began from rev-vdW-DF2's spin, so one that favours another may bind it too weakly, by up to several tenths of an eV. Near or below the simulated amounts of C*, DFT's layers rebuild the face or react, so their saturation is unsure, and a real face may go on reacting.", "rev-vdW-DF2": 175.0, "r²SCAN+rVV10": 150.0, "optB88-vdW": 175.0, "RPBE": 0.0}, {"member": "Co(acac)3", "note": "With shared crowding, 0 K. The precursor's own deposition leaves 0 K of rev-vdW-DF2's window if its carbon can also become graphite with no barrier. At 325 °C rev-vdW-DF2 favours solid C after Co(acac)3, by 0.75 eV an atom; and Co3O4 after H2O2, by 0.18 eV an atom. The model keeps such atoms on top, for another dose to remove, so a real film may be less pure, or that solid. With no Hubbard U, rev-vdW-DF2 forms CoO from its elements with a static energy of -1.58 eV, 32% less in size than r²SCAN+rVV10's -2.33, so it may miss an oxide. As the precursor lands, a ligand already lets go of much of its hold on the metal, so its binding includes that, and its first barriers aren't those of the whole molecule. Whether a search finds such a form is partly chance, and can make similar precursors' binding differ by over 2 eV. The precursor's carbon has no sink in the model's main runs, so any that stays shuts the face, and limits the growth by assumption. A lack of deposition by the precursor alone, or a window's upper end, is therefore no sign that it's stable. In the other limit, if its carbon can also become graphite with no barrier, which may be too easy, the precursor alone first goes on depositing at 175 °C in rev-vdW-DF2. Only bare C atoms and chains become graphite, so any other fragments can jam the face, and delay that by over 100 K. Near or below the simulated amounts of C*, DFT's layers rebuild the face or react, so their saturation is unsure, and a real face may go on reacting.", "rev-vdW-DF2": 175.0, "r²SCAN+rVV10": 150.0, "optB88-vdW": 175.0, "RPBE": 0.0}, {"member": "Co(iPr-amd)2", "note": "With shared crowding, 0 K. The precursor's own deposition leaves 50 K of rev-vdW-DF2's window if its carbon can also become graphite with no barrier. At 375 °C rev-vdW-DF2 favours solid C after Co(iPr-amd)2, by 0.70 eV an atom; and Co3O4 after H2O2, by 0.20 eV an atom. The model keeps such atoms on top, for another dose to remove, so a real film may be less pure, or that solid. With no Hubbard U, rev-vdW-DF2 forms CoO from its elements with a static energy of -1.58 eV, 32% less in size than r²SCAN+rVV10's -2.33, so it may miss an oxide. As the precursor lands, a ligand already lets go of much of its hold on the metal, so its binding includes that, and its first barriers aren't those of the whole molecule. Whether a search finds such a form is partly chance, and can make similar precursors' binding differ by over 2 eV. The precursor's carbon has no sink in the model's main runs, so any that stays shuts the face, and limits the growth by assumption. A lack of deposition by the precursor alone, or a window's upper end, is therefore no sign that it's stable. In the other limit, if its carbon can also become graphite with no barrier, which may be too easy, the precursor alone first goes on depositing at 375 °C in rev-vdW-DF2. Only bare C atoms and chains become graphite, so any other fragments can jam the face, and delay that by over 100 K. Each functional takes free Co(iPr-amd)2 at its own lowest spin, with 1 unpaired electron in rev-vdW-DF2, but 3 in r²SCAN+rVV10 and 3 in RPBE. On the face they all began from rev-vdW-DF2's spin, so one that favours another may bind it too weakly, by up to several tenths of an eV. At 325 °C in rev-vdW-DF2 the cycles don't settle, but swing, and their mean is given. Such swings need the model's uniform layer, and may not be real. Near or below the simulated amounts of C*, DFT's layers rebuild the face or react, so their saturation is unsure, and a real face may go on reacting.", "rev-vdW-DF2": 75.0, "r²SCAN+rVV10": 100.0, "optB88-vdW": 75.0, "RPBE": 0.0}, {"member": "Co(tmeda)Cl2", "note": "With no Hubbard U, rev-vdW-DF2 forms CoO from its elements with a static energy of -1.58 eV, 32% less in size than r²SCAN+rVV10's -2.33, so it may miss an oxide. The precursor's carbon has no sink in the model's main runs, so any that stays shuts the face, and limits the growth by assumption. A lack of deposition by the precursor alone, or a window's upper end, is therefore no sign that it's stable. In the other limit, if its carbon can also become graphite with no barrier, which may be too easy, the precursor alone still stops up to 650 °C in rev-vdW-DF2. Other residues, or fragments that don't reach bare C, can still shut the face, so that is no sign of stability either.", "rev-vdW-DF2": 0.0, "r²SCAN+rVV10": 0.0, "optB88-vdW": 0.0, "RPBE": 0.0}, {"member": "Co2(CO)8", "note": "With no Hubbard U, rev-vdW-DF2 forms CoO from its elements with a static energy of -1.58 eV, 32% less in size than r²SCAN+rVV10's -2.33, so it may miss an oxide. The precursor's carbon has no sink in the model's main runs, so any that stays shuts the face, and limits the growth by assumption. A lack of deposition by the precursor alone, or a window's upper end, is therefore no sign that it's stable. In the other limit, if its carbon can also become graphite with no barrier, which may be too easy, the precursor alone first goes on depositing at 50 °C in rev-vdW-DF2. Only bare C atoms and chains become graphite, so any other fragments can jam the face, and delay that by over 100 K.", "rev-vdW-DF2": 0.0, "r²SCAN+rVV10": 0.0, "optB88-vdW": 0.0, "RPBE": 0.0}, {"member": "CoCp(CO)2", "note": "With shared crowding, 0 K. The precursor's own deposition leaves 0 K of rev-vdW-DF2's window if its carbon can also become graphite with no barrier. At 350 °C rev-vdW-DF2 favours solid C after CoCp(CO)2, by 0.97 eV an atom; and Co3O4 after H2O2, by 0.19 eV an atom. The model keeps such atoms on top, for another dose to remove, so a real film may be less pure, or that solid. With no Hubbard U, rev-vdW-DF2 forms CoO from its elements with a static energy of -1.58 eV, 32% less in size than r²SCAN+rVV10's -2.33, so it may miss an oxide. The precursor's carbon has no sink in the model's main runs, so any that stays shuts the face, and limits the growth by assumption. A lack of deposition by the precursor alone, or a window's upper end, is therefore no sign that it's stable. In the other limit, if its carbon can also become graphite with no barrier, which may be too easy, the precursor alone first goes on depositing at 225 °C in rev-vdW-DF2. Only bare C atoms and chains become graphite, so any other fragments can jam the face, and delay that by over 100 K. At 275 °C in r²SCAN+rVV10; 275 °C in optB88-vdW the cycles don't settle, but swing, and their mean is given. Such swings need the model's uniform layer, and may not be real.", "rev-vdW-DF2": 150.0, "r²SCAN+rVV10": 100.0, "optB88-vdW": 100.0, "RPBE": 75.0}, {"member": "CoCp2", "note": "With shared crowding, 0 K. The precursor's own deposition leaves 0 K of rev-vdW-DF2's window if its carbon can also become graphite with no barrier. At 350 °C rev-vdW-DF2 favours solid C after CoCp2, by 0.90 eV an atom; and Co3O4 after H2O2, by 0.19 eV an atom. The model keeps such atoms on top, for another dose to remove, so a real film may be less pure, or that solid. With no Hubbard U, rev-vdW-DF2 forms CoO from its elements with a static energy of -1.58 eV, 32% less in size than r²SCAN+rVV10's -2.33, so it may miss an oxide. The precursor's carbon has no sink in the model's main runs, so any that stays shuts the face, and limits the growth by assumption. A lack of deposition by the precursor alone, or a window's upper end, is therefore no sign that it's stable. In the other limit, if its carbon can also become graphite with no barrier, which may be too easy, the precursor alone first goes on depositing at 200 °C in rev-vdW-DF2. Only bare C atoms and chains become graphite, so any other fragments can jam the face, and delay that by over 100 K.", "rev-vdW-DF2": 150.0, "r²SCAN+rVV10": 50.0, "optB88-vdW": 100.0, "RPBE": 0.0}, {"member": "CoH(PF3)4", "note": "With no Hubbard U, rev-vdW-DF2 forms CoO from its elements with a static energy of -1.58 eV, 32% less in size than r²SCAN+rVV10's -2.33, so it may miss an oxide.", "rev-vdW-DF2": 0.0, "r²SCAN+rVV10": 0.0, "optB88-vdW": 0.0, "RPBE": 0.0}], "agreement": {"margin": 25.0, "all methods but RPBE": {"on_each_member's_sign": {"agree": 7, "disagree": 0, "too_close_to_tell": 5}, "on_each_pair's_order": {"agree": 32, "disagree": 6, "too_close_to_tell": 28}}, "all methods": {"on_each_member's_sign": {"agree": 1, "disagree": 0, "too_close_to_tell": 11}, "on_each_pair's_order": {"agree": 3, "disagree": 16, "too_close_to_tell": 47}}, "r²SCAN+rVV10 against rev-vdW-DF2": {"on_each_member's_sign": {"agree": 7, "disagree": 0, "too_close_to_tell": 5}, "on_each_pair's_order": {"agree": 32, "disagree": 3, "too_close_to_tell": 31}, "mean_difference": -39.6, "mean_absolute_difference_as_percent_of_the_mean_size": 44.7, "mean_absolute_difference_in_changes_between_members_as_percent_of_their_mean_size": 70.2}, "optB88-vdW against rev-vdW-DF2": {"on_each_member's_sign": {"agree": 8, "disagree": 0, "too_close_to_tell": 4}, "on_each_pair's_order": {"agree": 39, "disagree": 0, "too_close_to_tell": 27}, "mean_difference": -12.5, "mean_absolute_difference_as_percent_of_the_mean_size": 12.8, "mean_absolute_difference_in_changes_between_members_as_percent_of_their_mean_size": 23.0}, "RPBE against rev-vdW-DF2": {"on_each_member's_sign": {"agree": 2, "disagree": 0, "too_close_to_tell": 10}, "on_each_pair's_order": {"agree": 11, "disagree": 6, "too_close_to_tell": 49}, "mean_difference": -75.0, "mean_absolute_difference_as_percent_of_the_mean_size": 89.4, "mean_absolute_difference_in_changes_between_members_as_percent_of_their_mean_size": 109.8}}}]}